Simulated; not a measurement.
{"material": "Cmcm Sr₂Ta₂O₇(010) on F-43m CuBr(110)", "family": "junctions of semiconductors and insulators", "design": {"substrate": "CuBr", "film": "Sr2Ta2O7", "fit": 1}, "method": "One abrupt interface between two stoichiometric slabs in vacuum, at 0 K, with the film strained to the substrate. Indices are on the axes of each space group's standard setting. Each crystal was relaxed beforehand in r²SCAN+rVV10 in VASP. The learned potential PET-MAD ranked its faces and endings, and with D3 chose the arrangement, and but for magnetic metals and some other magnets set the film's thinning and inner displacements and each slab's far face, which DFT holds as they are. r²SCAN+rVV10 in our DFT code (PAW, 480 eV, dipole correction) relaxed up to 6 Å on each side of the interface, and the same atoms of each slab alone, for up to three pairs of endings. The values are those of the pair with the highest work of separation less the cost of its two cuts, which is the potential's less what the bare slabs gain in DFT. Band edges are those of the unstrained bulk crystals in HSE06, plus any spin–orbit shift from r²SCAN in VASP, lined up by the atoms' potentials in each slab's middle, and followed to the interface along any field there.", "check_against_measurements": {"summary": "The valence offsets were compared with published measurements on 103 pairs, whatever face was measured, and the conduction offsets on 40, many of them derived from measured gaps. They were 0.91 and 0.93 eV off (root mean square). Half of the valence offsets were within 0.38 eV, but 19 missed by over 1 eV, and the worst by 3.9 eV. Sorted afterwards, those with a face that is said to be made neutral by a partly filled plane, or with a warning of a field, did no better than predicting no change, and those with a gap of over 6 eV were about 1.2 eV off. The work and the dipole are unchecked. About a fifth of the library was added after this comparison: most of its magnets, ordered alloys and semimetals, every crystal of over 24 atoms, and those with Pr, Nd or a noble gas.", "properties": {"valence offset": {"bar": "missed, with a mean error in a change of 0.92 eV, against a bar of 0.35 and 1.76 for predicting no change", "least_change_taken_as_resolved": "0.95 eV"}, "conduction offset": {"bar": "missed, with a mean error in a change of 0.70 eV, against a bar of 0.35 and 1.42 for predicting no change", "least_change_taken_as_resolved": "0.95 eV"}}}, "known_limit": "Our DFT code often warns that a k-mesh, which is shifted off Γ, lacks the crystal's symmetry. For 107 bulk crystals with that warning, the HSE06 gaps were within 0.1 eV of VASP's. Its effect on the slabs is untested.", "warnings": ["Nothing tests how far the two crystals would react in time, or whether this interface could be grown. Other faces, endings or oxygen contents can give very different values."], "caution": "Some of these results are doubtful; see the notes after them.", "substrate": {"formula": "CuBr", "space_group": "F-43m", "lattice_lengths_A": [5.624, 5.624, 5.624], "face": "(110)", "cells_in_the_ending": 1, "outer_planes_before_relaxing": "CuBr, CuBr at 2.0 Å", "on_the_relaxed_bare_face": "each element's outermost atom lies at a depth of 0.0 Å for Br and 1.3 Å for Cu", "hse06_gap_eV": 2.19, "r2scan_rvv10_gap_without_spin_orbit_coupling_eV": 0.88, "spin_orbit_coupling_included": true, "bare_ionisation_energy_eV": 5.92, "bare_electron_affinity_eV": 3.73}, "film": {"formula": "Sr2Ta2O7", "space_group": "Cmcm", "lattice_lengths_A": [3.955, 27.185, 5.689], "face": "(010)", "cells_in_the_ending": 1, "outer_planes_before_relaxing": "SrO₂, TaO at 1.6 Å", "on_the_relaxed_bare_face": "each element's outermost atom lies at a depth of 0.0 Å for O, 0.5 Å for Sr and 1.2 Å for Ta", "note": "The lattice lengths are the unstrained crystal's, and the bare levels the strained film's.", "hse06_gap_eV": 4.36, "r2scan_rvv10_gap_without_spin_orbit_coupling_eV": 3.43, "spin_orbit_coupling_included": true, "bare_ionisation_energy_eV": 7.51, "bare_electron_affinity_eV": 3.16}, "fit": "1 cell of Sr₂Ta₂O₇(010) on 1 of CuBr(110), with [100] along [1-10], in 22.4 Å² and 68 atoms; the film is strained by +0.5% and −1.2% in the plane and +0.4% along its normal", "values": {"valence_offset_eV": -2.5, "conduction_offset_eV": -0.33, "work_of_separation_J_per_m2": 0.55, "shortest_distance_across_A": 1.95, "interface_dipole_eV": -0.91, "alignment": "staggered (type II), with the lower conduction edge in Sr₂Ta₂O₇ and the higher valence edge in CuBr"}, "standard_errors": {}, "definitions": {"valence_offset_eV": "The film's valence edge less the substrate's.", "conduction_offset_eV": "The film's conduction edge less the substrate's.", "work_of_separation_J_per_m2": "The energy to part the interface into two relaxed slabs, with the film still strained.", "shortest_distance_across_A": "The shortest distance between an atom of the substrate and one of the film.", "interface_dipole_eV": "How far joining raises the film's levels against the substrate's, from where a common vacuum level puts them."}, "search": ["the learned potential PET-MAD, with D3's dispersion, relaxed 32 placings, and has a work of separation of 0.56 J/m² for this one", "CuBr ends, before relaxing and in one cell of its face, in CuBr, CuBr at 2.0 Å", "Sr₂Ta₂O₇ ends, before relaxing and in one cell of its face, in SrO₂, TaO at 1.6 Å"], "other_endings": [], "bonding": "shortest distance across 1.95 Å (O–Cu, the film's atom first); contacts within 1.17 times their covalent radii and 0.7 Å of both atoms' shortest: O–Cu 4.5 per nm² at 1.95 Å, Sr–Br 4.5 per nm² at 3.12 Å", "structure": {"cell_A": [[3.976, 0.0, 0.0], [0.0, 5.624, 0.0], [0.0, 0.0, 64.0]], "symbols": "Cu Br Cu Br Cu Br Cu Br Cu Br Cu Br Cu Br Cu Br Cu Br Cu Br Cu Br Cu Br Sr O O Ta O O O Ta Sr O O O O Sr Ta O O O Ta O O Sr Sr O O Ta O O O Ta Sr O O O O Sr Ta O O O Ta O O Sr", "substrate_atoms": 24, "positions_from_the_learned_potential_A": [[2.01, 3.3, 8.77], [0.02, 3.85, 7.5], [0.02, 5.02, 9.55], [2.0, 1.0, 9.65], [1.99, 2.69, 11.33], [0.01, 4.04, 11.75], [0.0, 0.0, 13.58], [1.99, 1.41, 13.58], [1.99, 2.81, 15.57], [0.0, 4.22, 15.57], [0.0, 0.0, 17.56], [1.99, 1.41, 17.56], [1.99, 2.81, 19.55], [0.0, 4.22, 19.55], [0.0, 0.0, 21.54], [1.99, 1.41, 21.54], [1.99, 2.81, 23.52], [0.0, 4.22, 23.52], [3.97, 5.59, 25.55], [1.98, 1.37, 25.47], [1.97, 2.78, 27.46], [3.96, 4.17, 27.51], [3.95, 5.42, 29.6], [1.96, 1.28, 29.34], [3.96, 0.08, 56.0], [1.97, 1.46, 56.48], [1.97, 4.33, 56.5], [1.98, 2.9, 55.37], [3.96, 2.9, 55.02], [1.97, 1.54, 53.64], [1.97, 4.28, 53.64], [1.98, 0.09, 52.4], [3.97, 2.9, 52.41], [3.96, 0.09, 52.2], [1.97, 1.5, 50.92], [1.97, 4.31, 50.92], [3.96, 2.9, 49.63], [3.96, 0.09, 49.45], [1.97, 2.9, 49.42], [1.97, 1.46, 48.2], [1.97, 4.35, 48.2], [3.96, 0.09, 46.83], [1.97, 0.09, 46.55], [1.97, 1.43, 45.26], [1.97, 4.37, 45.27], [3.96, 2.9, 45.1], [1.97, 0.09, 43.08], [3.96, 1.56, 42.92], [3.96, 4.25, 42.92], [3.96, 2.9, 41.64], [1.97, 2.9, 41.36], [3.96, 1.54, 39.99], [3.96, 4.27, 39.99], [3.96, 0.09, 38.77], [1.97, 2.9, 38.74], [1.97, 0.09, 38.56], [3.96, 1.5, 37.28], [3.96, 4.31, 37.27], [1.97, 2.92, 35.96], [1.97, 0.09, 35.83], [3.96, 2.92, 35.77], [3.96, 1.32, 34.72], [3.96, 4.24, 34.42], [1.97, 0.08, 33.16], [3.96, 0.3, 32.91], [3.96, 1.89, 32.04], [3.96, 4.73, 31.44], [1.97, 3.29, 31.82]], "relaxed_positions_A": [[2.01, 3.3, 8.77], [0.02, 3.85, 7.5], [0.02, 5.02, 9.55], [2.0, 1.0, 9.65], [1.99, 2.69, 11.33], [0.01, 4.04, 11.75], [0.0, 0.0, 13.58], [1.99, 1.41, 13.58], [1.99, 2.81, 15.57], [0.0, 4.22, 15.57], [0.0, 0.0, 17.56], [1.99, 1.41, 17.56], [1.99, 2.81, 19.55], [0.0, 4.22, 19.55], [0.0, 0.0, 21.54], [1.99, 1.41, 21.54], [1.99, 2.81, 23.52], [0.0, 4.22, 23.52], [3.97, 5.6, 25.54], [1.98, 1.37, 25.47], [1.97, 2.75, 27.47], [3.96, 4.16, 27.51], [3.96, 5.33, 29.6], [1.97, 1.25, 29.36], [3.96, 0.12, 56.04], [1.97, 1.5, 56.52], [1.97, 4.37, 56.54], [1.97, 2.94, 55.41], [3.96, 2.94, 55.06], [1.97, 1.58, 53.68], [1.97, 4.32, 53.68], [1.98, 0.13, 52.45], [3.96, 2.95, 52.45], [3.96, 0.13, 52.24], [1.97, 1.54, 50.96], [1.97, 4.35, 50.96], [3.96, 2.95, 49.67], [3.96, 0.13, 49.49], [1.97, 2.95, 49.46], [1.97, 1.5, 48.24], [1.97, 4.39, 48.24], [3.96, 0.14, 46.87], [1.97, 0.13, 46.59], [1.97, 1.47, 45.3], [1.97, 4.41, 45.31], [3.96, 2.94, 45.14], [1.97, 0.13, 43.13], [3.96, 1.6, 42.96], [3.96, 4.29, 42.96], [3.96, 2.95, 41.68], [1.97, 2.95, 41.4], [3.96, 1.58, 40.03], [3.96, 4.31, 40.03], [3.96, 0.13, 38.81], [1.97, 2.95, 38.78], [1.97, 0.13, 38.6], [3.96, 1.54, 37.32], [3.96, 4.35, 37.31], [1.97, 2.97, 36.01], [1.97, 0.13, 35.86], [3.96, 2.96, 35.81], [3.96, 1.37, 34.74], [3.96, 4.3, 34.48], [1.97, 0.11, 33.19], [3.96, 0.32, 32.94], [3.96, 1.92, 32.09], [3.96, 4.76, 31.46], [1.97, 3.29, 31.72]], "largest_force_eV_per_A": 0.015}, "notes_on_the_results": {"warnings": ["Alone, the slab of CuBr has rearranged, moving an atom of Cu by 1.2 Å. Its bare levels are that slab's, and the work is measured against it."]}, "run_times": ["structure search with the learned potential PET-MAD and D3 (68 atoms): 120 s on 16 vCPUs (Intel Xeon).", "r²SCAN+rVV10 potentials and edges of a bulk crystal in our DFT code, 2 runs (2 to 22 atoms): 6 to 7 s each on 16 vCPUs (AMD EPYC).", "HSE06 band edges of a bulk crystal in our DFT code (2 atoms): 6 s on 16 vCPUs (AMD EPYC).", "HSE06 band edges of a bulk crystal in our DFT code (22 atoms): 16 s on 60 vCPUs (Intel Xeon).", "r²SCAN+rVV10 relaxation of a slab in our DFT code, 3 runs (24 to 68 atoms): 21 to 264 s each on 16 vCPUs (AMD EPYC, Intel Xeon).", "r²SCAN+rVV10 single point of a slab in our DFT code, 3 runs (24 to 68 atoms): 16 to 176 s each on 16 vCPUs (AMD EPYC)."]}